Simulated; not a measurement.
{"property": "local vibrational modes of a defect", "host": "silicon", "formula": "Si", "defect": "an interstitial C paired with an interstitial N", "symbol": "C_i–N_i", "charge": "-1", "space_group_of_the_host": "Fd-3m", "series": ["Local modes of an interstitial C paired with another defect, in silicon", "Local modes of C_i–N_i in silicon, by charge", "Local modes of C_i–N_i(-1) across hosts"], "method": "Every value is calculated by DFT, and not measured, in the plane-wave PAW program VASP 6.6.1, and is in the meta-GGA r²SCAN unless it's under another method's name. The cell has 216 sites, on the lattice of r²SCAN in our DFT code, with one mean-value k-point, a cutoff of 500 eV and the PAW files C_GW_new, N_GW_new and Si. Its charge has a uniform background, and its forces no correction for that. Each run began with a rough one in PBEsol, from neutral atoms, whose mismatch in charge can set off a BRMIX warning there. The form and spin that it starts from were the lowest at this charge in HSE06, in a search of many sites, shapes and spins in our DFT code, on an earlier build, in which this charge is stable for some Fermi levels. That leaves out states whose carrier spreads into the host's bands. Such a search misses a lower form in about 4% of cases. r²SCAN relaxed that start, and moved each light atom (N#1 and C#2) by ±0.02 Å along three axes. The other force constants began as the perfect supercell's in r²SCAN, with guessed springs for new bonds. Those that a local mode needs were then calculated, by further moves along it, until at least 95% of it lay along calculated moves. That analysis is by our own code. To compare methods, r²SCAN, the screened hybrid HSE06 and the GGAs PBEsol and RPBE were each set to relax the defect in a cell of 64 sites with one k-point, and to move it there along the highest of those modes, up to three (only the highest of a degenerate set), allowing for a small change in their shape. All keep that one lattice. Each method's own would change its values. There is no dispersion term, spin–orbit coupling, temperature or zero-point expansion of the lattice.", "lab_check": "For modes of heavier atoms, r²SCAN passed a check against 45 measured lines in semiconductors, with none in an oxide. It found no mode for one. Its harmonic values of the rest were 2.0% off on average and 9% at worst, and its changes between defects in one host were 8% off, with the right sign in 269 of the 270 that were over 3%. HSE06 was about 2% off, and PBEsol and RPBE 3 to 4% too low. Over both H and heavier atoms, 45 isotope shifts were 4.6% off. Most of the measured lines were read in abstracts, reviews and tables, and no mode in a gap of the host's bands was among them.", "known_error": "In four defects in silicon, a 2×2×2 k-mesh changed the local modes in this cell by at most 1.3%. But it changed the two of H beside Pt by 6% and 25%, and H beside Ag didn't converge on it, so a defect with a deep level and a soft bond can be much further off. Harder PAW files at 950 eV changed 115 defects' modes by 0.5% on average and 7% at most. Moving every atom changed three defects' by at most 0.2%. A mode near a band's edge can count as local in one cell and not in another, and one can be missed if it's weakly localised, above all in a gap, or if it lies mostly on a displaced neighbour. Under 1,000 cm⁻¹ HSE06's values, which come from its forces, are now and then rough. ", "definitions": "A local mode here lies outside the perfect crystal's phonon bands (over 1% above their top, or in a gap and 2.5% clear of them), and has at least 30% of its kinetic energy on the light atoms and their neighbours. The defect's other atoms may have modes of their own, which are given apart, and only where they were calculated and lie over 2% above the bands. The point group is that of the atoms within about 3 Å of the defect, to 0.05 Å. Modes that it makes degenerate are given as one, at their mean, since the cell's shape and its k-points can split them, and can lower the point group too. Wavenumbers are harmonic unless they're called anharmonic, and are for each element's commonest isotope. Whether a mode shows in infrared absorption or Raman scattering isn't calculated. A light atom's force constants and own wavenumbers are with every other atom held, along its three principal axes, and aren't lines of a spectrum. Its quartiles are those of the wavenumbers among which its kinetic energy along that axis is shared once all atoms move. Inside the host's bands these are rough, since they rest mostly on the perfect crystal's force constants, and are no sharp lines. A small v is a vacancy.", "structure_in_r²SCAN": {"shape": "One N lies between the sites, with 3 Si at 1.71 to 1.77 Å. One C lies between the sites, with 3 Si at 1.77 to 1.80 Å. Those two atoms are 2.57 Å apart. Of the host's other atoms, these have drawn apart: Si–Si from 2.36 to 3.21 Å and Si–Si from 2.36 to 3.14 Å.", "point_group": "Cs", "atoms_Å": {"N#1": "0.000 0.000 0.000", "C#2": "-1.703 1.677 0.932", "Si#3": "1.158 -1.164 -0.487", "Si#4": "-0.520 0.494 1.588", "Si#5": "-2.907 2.884 1.395", "Si#6": "-1.156 1.164 -0.678"}, "largest_force_left_eV/Å": 0.006}, "electrons_in_r²SCAN": {"net_spin_μB": 0, "least_gap_within_one_spin_at_the_k_point_eV": 0.54, "energies_of_other_net_spins_above_it_unrelaxed_with_64_sites_and_one_k_point_eV": {"2 μB": 0.61}}, "top_of_the_host's_phonon_bands_in_r²SCAN": "519 cm⁻¹, from the force constants of a perfect cell of 216 sites.", "local_modes": [{"r²SCAN_wavenumber_cm⁻¹": 1157, "degeneracy": 1, "lies": "123% above the host's phonon bands", "motion": "It mainly stretches Si#5–C#2.", "shares_of_its_kinetic_energy": {"C#2": 0.78, "N#1": 0.11, "Si#5": 0.07, "Si#6": 0.02}, "moves_for_a_longest_of_1": {"N#1": "-0.23 0.23 0.12", "C#2": "0.67 -0.66 -0.34", "Si#3": "0.05 -0.05 -0.02", "Si#4": "-0.06 0.06 -0.06", "Si#5": "-0.13 0.13 0.05", "Si#6": "-0.03 0.02 0.10"}, "changes_of_bonds_with_those_moves": {"N#1–Si#3": 0.42, "N#1–Si#4": -0.26, "N#1–Si#6": -0.26, "C#2–Si#5": 1.19, "C#2–Si#6": -0.81, "C#2–Si#4": -0.85}, "direction_of_C#2's_move": "16° from a ⟨111⟩ direction", "isotopes_in_r²SCAN": [{"change": "¹⁵N in place of ¹⁴N at N#1", "wavenumber_cm⁻¹": 1154, "shift_cm⁻¹": -3.6}, {"change": "¹³C in place of ¹²C at C#2", "wavenumber_cm⁻¹": 1123, "shift_cm⁻¹": -34.1}, {"change": "³⁰Si in place of ²⁸Si at Si#5", "wavenumber_cm⁻¹": 1155, "shift_cm⁻¹": -2.5}], "by_method_with_64_sites_and_one_k_point_cm⁻¹": {"r²SCAN": 1160, "HSE06": 1172, "PBEsol": 1125, "RPBE": 1130}, "methods'_range_as_%_of_their_mean": 4.1}, {"r²SCAN_wavenumber_cm⁻¹": 1019, "degeneracy": 1, "lies": "96% above the host's phonon bands", "shares_of_its_kinetic_energy": {"N#1": 0.74, "C#2": 0.09, "Si#3": 0.09, "Si#4": 0.04, "Si#6": 0.03}, "moves_for_a_longest_of_1": {"N#1": "-0.65 0.65 0.40", "C#2": "-0.25 0.24 0.15", "Si#3": "0.16 -0.16 -0.07", "Si#4": "0.09 -0.09 -0.12", "Si#5": "0.07 -0.06 -0.02", "Si#6": "0.10 -0.10 -0.03"}, "changes_of_bonds_with_those_moves": {"N#1–Si#3": 1.24, "N#1–Si#4": -0.9, "N#1–Si#6": -0.81, "C#2–Si#5": -0.47, "C#2–Si#6": 0.36, "C#2–Si#4": 0.34}, "direction_of_N#1's_move": "12° from a ⟨111⟩ direction", "isotopes_in_r²SCAN": [{"change": "¹⁵N in place of ¹⁴N at N#1", "wavenumber_cm⁻¹": 993, "shift_cm⁻¹": -26.0}, {"change": "¹³C in place of ¹²C at C#2", "wavenumber_cm⁻¹": 1014, "shift_cm⁻¹": -4.7}, {"change": "³⁰Si in place of ²⁸Si at Si#3", "wavenumber_cm⁻¹": 1016, "shift_cm⁻¹": -2.9}], "by_method_with_64_sites_and_one_k_point_cm⁻¹": {"r²SCAN": 1021, "HSE06": 1032, "PBEsol": 998, "RPBE": 995}, "methods'_range_as_%_of_their_mean": 3.7}, {"r²SCAN_wavenumber_cm⁻¹": 805, "degeneracy": 1, "lies": "55% above the host's phonon bands", "shares_of_its_kinetic_energy": {"C#2": 0.7, "Si#6": 0.19, "Si#4": 0.09}, "moves_for_a_longest_of_1": {"N#1": "0.04 -0.04 0.10", "C#2": "0.24 -0.26 0.93", "Si#4": "-0.14 0.15 -0.12", "Si#6": "0.06 -0.05 -0.33"}, "changes_of_bonds_with_those_moves": {"N#1–Si#6": 0.15, "C#2–Si#5": 0.14, "C#2–Si#6": 1.03, "C#2–Si#4": -0.91}, "direction_of_C#2's_move": "21° from a ⟨100⟩ direction", "isotopes_in_r²SCAN": [{"change": "¹³C in place of ¹²C at C#2", "wavenumber_cm⁻¹": 783, "shift_cm⁻¹": -21.7}, {"change": "³⁰Si in place of ²⁸Si at Si#6", "wavenumber_cm⁻¹": 800, "shift_cm⁻¹": -5.0}], "by_method_with_64_sites_and_one_k_point_cm⁻¹": {"r²SCAN": 812, "HSE06": 822, "PBEsol": 782, "RPBE": 787}, "methods'_range_as_%_of_their_mean": 4.9}, {"r²SCAN_wavenumber_cm⁻¹": 723, "degeneracy": 1, "lies": "39% above the host's phonon bands", "shares_of_its_kinetic_energy": {"N#1": 0.68, "Si#4": 0.22, "Si#6": 0.06, "Si#3": 0.02}, "moves_for_a_longest_of_1": {"N#1": "-0.28 0.30 -0.91", "C#2": "0.04 -0.04 0.16", "Si#3": "0.08 -0.09 0.02", "Si#4": "-0.09 0.08 0.39", "Si#6": "0.14 -0.15 0.01"}, "changes_of_bonds_with_those_moves": {"N#1–Si#3": 0.24, "N#1–Si#4": 1.07, "N#1–Si#6": -0.92, "C#2–Si#6": 0.2}, "direction_of_N#1's_move": "24° from a ⟨100⟩ direction", "isotopes_in_r²SCAN": [{"change": "¹⁵N in place of ¹⁴N at N#1", "wavenumber_cm⁻¹": 707, "shift_cm⁻¹": -16.3}, {"change": "³⁰Si in place of ²⁸Si at Si#4", "wavenumber_cm⁻¹": 718, "shift_cm⁻¹": -5.2}]}, {"r²SCAN_wavenumber_cm⁻¹": 591, "degeneracy": 1, "lies": "14% above the host's phonon bands", "motion": "It's mostly a motion of other atoms, with under a tenth of its kinetic energy on N#1 and C#2.", "shares_of_its_kinetic_energy": {"Si#6": 0.42, "Si#4": 0.33, "Si#3": 0.09, "N#1": 0.03, "Si#5": 0.03}, "moves_for_a_longest_of_1": {"N#1": "0.04 -0.05 0.39", "C#2": "0.03 -0.03 -0.24", "Si#3": "0.29 -0.30 -0.17", "Si#4": "0.22 -0.27 0.81", "Si#5": "-0.17 0.16 0.07", "Si#6": "-0.37 0.44 -0.82"}, "changes_of_bonds_with_those_moves": {"N#1–Si#3": 0.49, "N#1–Si#4": 0.27, "N#1–Si#6": 1.05, "C#2–Si#5": 0.35, "C#2–Si#6": 0.27, "C#2–Si#4": 0.67}, "isotopes_in_r²SCAN": [{"change": "¹⁵N in place of ¹⁴N at N#1", "wavenumber_cm⁻¹": 590, "shift_cm⁻¹": -0.7}]}, {"r²SCAN_wavenumber_cm⁻¹": 537, "degeneracy": 1, "lies": "3% above the host's phonon bands", "motion": "It's mostly a motion of other atoms, with under a tenth of its kinetic energy on N#1 and C#2.", "shares_of_its_kinetic_energy": {"Si#4": 0.23, "Si#5": 0.22, "Si#3": 0.21, "Si#6": 0.17}, "moves_for_a_longest_of_1": {"N#1": "-0.15 0.13 -0.06", "C#2": "-0.02 0.02 -0.07", "Si#3": "-0.60 0.66 0.35", "Si#4": "0.70 -0.71 -0.04", "Si#5": "-0.71 0.68 0.19", "Si#6": "0.58 -0.54 -0.38"}, "changes_of_bonds_with_those_moves": {"N#1–Si#3": -0.78, "N#1–Si#4": -0.47, "N#1–Si#6": -0.8, "C#2–Si#5": 0.99, "C#2–Si#6": 0.63, "C#2–Si#4": 0.97}}], "light_atoms_in_r²SCAN": [{"atom": "N#1", "neighbours_Å": {"Si#3": 1.713, "Si#4": 1.742, "Si#6": 1.775}, "principal_axes": [{"axis": "-0.66 0.65 0.38", "force_constant_eV/Å²": 47.7, "own_wavenumber_cm⁻¹": 962, "quartiles_cm⁻¹": [1020, 1020, 1020]}, {"axis": "0.26 -0.28 0.92", "force_constant_eV/Å²": 20.2, "own_wavenumber_cm⁻¹": 627, "quartiles_cm⁻¹": [410, 720, 720]}, {"axis": "0.71 0.71 0.01", "force_constant_eV/Å²": 4.07, "own_wavenumber_cm⁻¹": 281, "quartiles_cm⁻¹": [220, 280, 320]}]}, {"atom": "C#2", "neighbours_Å": {"Si#5": 1.767, "Si#6": 1.776, "Si#4": 1.797}, "principal_axes": [{"axis": "-0.67 0.66 0.34", "force_constant_eV/Å²": 50.5, "own_wavenumber_cm⁻¹": 1070, "quartiles_cm⁻¹": [1160, 1160, 1160]}, {"axis": "0.23 -0.25 0.94", "force_constant_eV/Å²": 21.3, "own_wavenumber_cm⁻¹": 694, "quartiles_cm⁻¹": [370, 800, 800]}, {"axis": "0.71 0.71 0.02", "force_constant_eV/Å²": 2.65, "own_wavenumber_cm⁻¹": 245, "quartiles_cm⁻¹": [180, 240, 240]}]}], "bonds_by_method_with_64_sites_and_one_k_point_Å": {"mean from N#1 to Si#3, Si#4 and Si#6": {"r²SCAN": 1.742, "HSE06": 1.739, "PBEsol": 1.749, "RPBE": 1.754}, "mean from C#2 to Si#5, Si#6 and Si#4": {"r²SCAN": 1.777, "HSE06": 1.775, "PBEsol": 1.789, "RPBE": 1.79}}, "host_crystal": {"primitive_cell_Å": ["0.0000 2.7221 -2.7221", "-2.7221 -2.7221 0.0000", "0.0000 2.7221 2.7221"], "supercell_matrices": {"216 sites": [[-3, -6, -3], [-3, 0, 3], [-3, 0, -3]], "64 sites": [[-2, -4, -2], [-2, 0, 2], [-2, 0, -2]]}}, "run_times": ["r²SCAN relaxation, force constants and local modes, in VASP, in the main cell (218 atoms): 5,845 s on 32 vCPUs (AMD EPYC).", "r²SCAN relaxation and displacements, in VASP, in the small cell (66 atoms): 458 s on 16 vCPUs (AMD EPYC).", "HSE06 relaxation and displacements, in VASP, in the small cell (66 atoms): 862 s on 16 vCPUs (AMD EPYC).", "PBEsol relaxation and displacements, in VASP, in the small cell (66 atoms): 223 s on 16 vCPUs (AMD EPYC).", "RPBE relaxation and displacements, in VASP, in the small cell (66 atoms): 130 s on 16 vCPUs (Intel Xeon).", "r²SCAN single point at another spin, in VASP, in the small cell (66 atoms): 73 s on 16 vCPUs (Intel Xeon)."]}